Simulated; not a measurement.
{"material": "I4₁/amd LuVO₄(100) on R-3m RbDyO₂(0001)", "family": "junctions of semiconductors and insulators", "design": {"substrate": "RbDyO2", "film": "LuVO4", "fit": 1}, "method": "One abrupt interface between two stoichiometric slabs in vacuum, at 0 K, with the film strained to the substrate. Indices are on the axes of each space group's standard setting. Each crystal was relaxed beforehand in r²SCAN+rVV10 in VASP. The learned potential PET-MAD ranked its faces and endings, and with D3 chose the arrangement, and but for magnetic metals and some other magnets set the film's thinning and inner displacements and each slab's far face, which DFT holds as they are. r²SCAN+rVV10 in our DFT code (PAW, 480 eV, dipole correction) relaxed up to 6 Å on each side of the interface, and the same atoms of each slab alone, for up to three pairs of endings. The values are those of the pair with the highest work of separation less the cost of its two cuts, which is the potential's less what the bare slabs gain in DFT. Band edges are those of the unstrained bulk crystals in HSE06, plus any spin–orbit shift from r²SCAN in VASP, lined up by the atoms' potentials in each slab's middle, and followed to the interface along any field there.", "check_against_measurements": {"summary": "The valence offsets were compared with published measurements on 103 pairs, whatever face was measured, and the conduction offsets on 40, many of them derived from measured gaps. They were 0.91 and 0.93 eV off (root mean square). Half of the valence offsets were within 0.38 eV, but 19 missed by over 1 eV, and the worst by 3.9 eV. Sorted afterwards, those with a face that is said to be made neutral by a partly filled plane, or with a warning of a field, did no better than predicting no change, and those with a gap of over 6 eV were about 1.2 eV off. The work and the dipole are unchecked. About a fifth of the library was added after this comparison: most of its magnets, ordered alloys and semimetals, every crystal of over 24 atoms, and those with Pr, Nd or a noble gas.", "properties": {"valence offset": {"bar": "missed, with a mean error in a change of 0.92 eV, against a bar of 0.35 and 1.76 for predicting no change", "least_change_taken_as_resolved": "0.95 eV"}, "conduction offset": {"bar": "missed, with a mean error in a change of 0.70 eV, against a bar of 0.35 and 1.42 for predicting no change", "least_change_taken_as_resolved": "0.95 eV"}}}, "known_limit": "Where our DFT code holds a lanthanide's 4f shell in the core, it uses pslibrary's PAW files with an added f projector. That projector was set by agreement with VASP, so a repeat in VASP isn't wholly independent.", "warnings": ["The 4f electrons of Dy and Lu are held in the core, as for a trivalent atom, by pslibrary's PAW files with an added f projector that was set by agreement with VASP.", "Nothing tests how far the two crystals would react in time, or whether this interface could be grown. Other faces, endings or oxygen contents can give very different values."], "caution": "Some of these results are doubtful; see the notes after them.", "substrate": {"formula": "RbDyO2", "space_group": "R-3m", "lattice_lengths_A": [3.466, 3.466, 19.428], "face": "(0001)", "cells_in_the_ending": 2, "outer_planes_before_relaxing": "Rb, O₂ at 2.1 Å", "on_the_relaxed_bare_face": "each element's outermost atom lies at a depth of 0.0 Å for Rb, 1.8 Å for O and 2.9 Å for Dy", "hse06_gap_eV": 5.04, "r2scan_rvv10_gap_without_spin_orbit_coupling_eV": 4.04, "spin_orbit_coupling_included": true, "bare_ionisation_energy_eV": 2.27, "bare_electron_affinity_eV": -2.76}, "film": {"formula": "LuVO4", "space_group": "I4_1/amd", "lattice_lengths_A": [6.945, 6.945, 6.195], "face": "(100)", "cells_in_the_ending": 1, "outer_planes_before_relaxing": "O₂, Lu₂V₂O₄ at 1.3 Å, O₂ at 2.6 Å", "on_the_relaxed_bare_face": "each element's outermost atom lies at a depth of 0.0 Å for O, 1.2 Å for V and 1.4 Å for Lu", "note": "The lattice lengths are the unstrained crystal's, and the bare levels the strained film's.", "hse06_gap_eV": 4.42, "r2scan_rvv10_gap_without_spin_orbit_coupling_eV": 3.26, "spin_orbit_coupling_included": true, "bare_ionisation_energy_eV": 8.81, "bare_electron_affinity_eV": 4.39}, "fit": "1 cell of LuVO₄(100) on 4 of RbDyO₂(0001), with [001] along [1-100], in 41.6 Å² and 120 atoms; the film is strained by −0.2% and −3.1% in the plane and +1.2% along its normal", "values": {"valence_offset_eV": -3.37, "conduction_offset_eV": -3.98, "work_of_separation_J_per_m2": 0.48, "shortest_distance_across_A": 2.99, "interface_dipole_eV": 3.16, "alignment": "staggered (type II), with the lower conduction edge in LuVO₄ and the higher valence edge in RbDyO₂"}, "standard_errors": {"valence_offset_eV": 0.2, "conduction_offset_eV": 0.2, "interface_dipole_eV": 0.2}, "definitions": {"valence_offset_eV": "The film's valence edge less the substrate's.", "conduction_offset_eV": "The film's conduction edge less the substrate's.", "work_of_separation_J_per_m2": "The energy to part the interface into two relaxed slabs, with the film still strained.", "shortest_distance_across_A": "The shortest distance between an atom of the substrate and one of the film.", "interface_dipole_eV": "How far joining raises the film's levels against the substrate's, from where a common vacuum level puts them.", "standard_errors": "Rough allowances for tied endings, a field in a slab, charge in r²SCAN's bands or a semimetal's gap on the k-mesh. They aren't statistical, and leave out the method's own error."}, "search": ["the learned potential PET-MAD, with D3's dispersion, relaxed 32 placings, and has a work of separation of 0.70 J/m² for this one", "RbDyO₂(0001) is made neutral by a partly filled outer plane, and ends, before relaxing and in 2 cells of its face, in Rb, O₂ at 2.1 Å", "LuVO₄ ends, before relaxing and in one cell of its face, in O₂, Lu₂V₂O₄ at 1.3 Å, O₂ at 2.6 Å", "the potential has no spin, and was given Y in place of Dy"], "other_endings": [], "bonding": "shortest distance across 2.99 Å (O–Rb, the film's atom first); contacts within 1.17 times their covalent radii and 0.7 Å of both atoms' shortest: O–Rb 9.6 per nm² at 2.99–3.06 Å", "structure": {"cell_A": [[-5.2, -3.002, 0.0], [3.466, -6.004, 0.0], [0.0, 0.0, 56.0]], "symbols": "Rb O O Dy Dy O O Rb Rb O O Dy Dy O O Rb Rb O O Dy Dy O O Rb Rb O O Dy Dy O O Rb Rb O O Dy Dy O O Rb Rb O O Dy Dy O O Rb O O Lu Lu V V O O O O O O O O Lu Lu V V O O O O O O O O Lu Lu V V O O O O O O O O Lu Lu V V O O O O O O O O Lu Lu V V O O O O O O O O Lu Lu V V O O O O O O", "substrate_atoms": 48, "positions_from_the_learned_potential_A": [[-1.86, -3.08, 7.15], [-3.43, -3.98, 9.1], [-0.07, -4.04, 8.99], [0.01, -2.0, 10.08], [-0.02, -8.01, 10.23], [-1.71, -2.99, 11.35], [3.43, -6.02, 11.3], [-0.0, -4.0, 13.4], [-3.47, -4.0, 13.4], [-1.73, -5.0, 15.49], [-0.0, -2.0, 15.49], [-5.2, -3.0, 16.63], [-1.73, -3.0, 16.63], [-1.73, -1.0, 17.78], [-3.47, -4.0, 17.78], [-0.0, -2.0, 19.87], [-1.73, -5.0, 19.87], [-1.76, -3.01, 21.84], [-3.44, -5.98, 21.88], [-3.49, -4.01, 23.14], [1.74, -7.0, 23.02], [-0.05, -2.02, 24.11], [0.05, -7.97, 24.2], [-1.66, -2.95, 26.15], [-0.13, -6.08, 7.15], [-1.69, -6.98, 9.1], [1.66, -7.04, 8.99], [1.74, -5.0, 10.08], [-1.75, -5.01, 10.23], [0.02, -5.99, 11.35], [1.69, -3.02, 11.3], [-1.73, -1.0, 13.4], [-1.73, -7.0, 13.4], [-3.47, -2.0, 15.49], [1.73, -5.0, 15.49], [-3.47, -6.0, 16.63], [-0.0, -6.0, 16.63], [-0.0, -4.0, 17.78], [-1.73, -7.0, 17.78], [1.73, -5.0, 19.87], [-0.0, -8.01, 19.87], [-0.02, -6.01, 21.84], [-1.71, -8.98, 21.88], [-1.75, -7.01, 23.15], [0.0, -3.99, 23.02], [1.68, -5.02, 24.11], [-1.69, -4.97, 24.19], [0.08, -5.93, 26.15], [-3.19, -5.79, 48.85], [2.95, -6.26, 48.85], [1.4, -7.15, 47.48], [-1.64, -4.9, 47.48], [1.01, -3.37, 47.66], [-1.24, -8.68, 47.67], [0.68, -5.06, 47.71], [-0.91, -6.99, 47.71], [-0.62, -2.82, 47.7], [-3.09, -3.23, 47.7], [3.1, -6.16, 46.26], [-3.34, -5.89, 46.26], [1.03, -7.35, 45.34], [-1.27, -4.69, 45.34], [-2.96, -5.66, 44.05], [2.72, -6.38, 44.06], [0.11, -7.89, 44.02], [-0.34, -4.15, 44.02], [-3.62, -3.55, 44.03], [-0.09, -2.49, 44.03], [-1.47, -7.29, 44.03], [1.23, -4.75, 44.03], [-1.22, -4.68, 42.68], [0.98, -7.36, 42.68], [-3.36, -5.85, 41.86], [3.13, -6.19, 41.86], [1.39, -7.16, 40.51], [-1.63, -4.88, 40.51], [0.98, -3.39, 40.51], [-1.22, -8.65, 40.51], [0.75, -5.07, 40.52], [-0.99, -6.97, 40.52], [-0.59, -2.76, 40.5], [-3.12, -3.28, 40.5], [3.11, -6.18, 39.16], [-3.35, -5.86, 39.16], [0.97, -7.35, 38.35], [-1.21, -4.69, 38.35], [-2.94, -5.66, 37.0], [2.7, -6.39, 37.0], [0.11, -7.9, 37.0], [-0.35, -4.14, 37.0], [-3.58, -3.57, 37.01], [-0.12, -2.46, 37.0], [-1.45, -7.27, 36.99], [1.21, -4.78, 36.99], [-1.22, -4.68, 35.65], [0.98, -7.36, 35.65], [-3.36, -5.85, 34.83], [3.13, -6.19, 34.83], [1.38, -7.16, 33.51], [-1.61, -4.88, 33.51], [0.98, -3.38, 33.49], [-1.21, -8.66, 33.49], [0.72, -5.05, 33.46], [-0.95, -6.99, 33.46], [-0.6, -2.79, 33.43], [-3.1, -3.25, 33.44], [3.05, -6.19, 32.16], [-3.28, -5.85, 32.16], [0.98, -7.39, 31.23], [-1.2, -4.67, 31.22], [-2.93, -5.66, 30.05], [2.71, -6.41, 30.07], [0.14, -7.89, 29.84], [-0.37, -4.18, 29.82], [-3.65, -3.57, 29.79], [-0.04, -2.5, 29.76], [-1.48, -7.32, 29.79], [1.25, -4.74, 29.75], [-1.37, -4.76, 28.61], [1.15, -7.31, 28.62]], "relaxed_positions_A": [[-1.86, -3.08, 7.15], [-3.43, -3.98, 9.1], [-0.07, -4.04, 8.99], [0.01, -2.0, 10.08], [-0.02, -8.01, 10.23], [-1.71, -2.99, 11.35], [3.43, -6.02, 11.3], [0.0, -4.0, 13.4], [-3.47, -4.0, 13.4], [-1.73, -5.0, 15.49], [0.0, -2.0, 15.49], [-5.2, -3.0, 16.63], [-1.73, -3.0, 16.63], [-1.73, -1.0, 17.78], [-3.47, -4.0, 17.78], [0.0, -2.0, 19.87], [-1.73, -5.0, 19.87], [-1.77, -3.02, 21.93], [-3.45, -5.99, 21.98], [-3.49, -4.01, 23.19], [1.73, -7.0, 23.06], [-0.06, -2.03, 24.16], [0.04, -7.97, 24.26], [-1.66, -2.95, 26.17], [-0.13, -6.08, 7.15], [-1.69, -6.98, 9.1], [1.66, -7.04, 8.99], [1.74, -5.0, 10.08], [-1.75, -5.01, 10.23], [0.02, -5.99, 11.35], [1.69, -3.02, 11.3], [-1.73, -1.0, 13.4], [-1.73, -7.0, 13.4], [-3.47, -2.0, 15.49], [1.73, -5.0, 15.49], [-3.47, -6.0, 16.63], [0.0, -6.0, 16.63], [0.0, -4.0, 17.78], [-1.73, -7.0, 17.78], [1.73, -5.0, 19.87], [0.0, -8.01, 19.87], [-0.04, -6.02, 21.93], [-1.72, -8.99, 21.98], [-1.76, -7.01, 23.19], [-0.01, -4.0, 23.06], [1.67, -5.03, 24.16], [-1.69, -4.97, 24.25], [0.07, -5.94, 26.17], [-3.18, -5.79, 48.77], [2.96, -6.26, 48.77], [1.41, -7.15, 47.41], [-1.62, -4.9, 47.41], [1.02, -3.37, 47.59], [-1.23, -8.68, 47.59], [0.69, -5.06, 47.63], [-0.9, -6.99, 47.63], [-0.6, -2.82, 47.62], [-3.07, -3.23, 47.63], [3.12, -6.16, 46.18], [-3.32, -5.89, 46.18], [1.05, -7.35, 45.26], [-1.25, -4.69, 45.26], [-2.94, -5.66, 43.98], [2.73, -6.38, 43.98], [0.12, -7.89, 43.94], [-0.33, -4.16, 43.94], [-3.6, -3.55, 43.96], [-0.07, -2.49, 43.96], [-1.46, -7.29, 43.96], [1.25, -4.76, 43.96], [-1.21, -4.68, 42.6], [1.0, -7.36, 42.6], [-3.35, -5.85, 41.79], [3.14, -6.19, 41.79], [1.4, -7.16, 40.44], [-1.61, -4.89, 40.44], [0.99, -3.39, 40.44], [-1.2, -8.65, 40.44], [0.76, -5.07, 40.44], [-0.97, -6.97, 40.44], [-0.57, -2.77, 40.43], [-3.11, -3.28, 40.43], [3.13, -6.18, 39.09], [-3.34, -5.86, 39.09], [0.98, -7.35, 38.27], [-1.19, -4.69, 38.27], [-2.93, -5.66, 36.92], [2.72, -6.39, 36.92], [0.13, -7.9, 36.92], [-0.34, -4.15, 36.92], [-3.57, -3.57, 36.93], [-0.1, -2.47, 36.93], [-1.44, -7.27, 36.91], [1.23, -4.78, 36.91], [-1.21, -4.68, 35.57], [1.0, -7.36, 35.57], [-3.35, -5.85, 34.76], [3.14, -6.19, 34.76], [1.4, -7.16, 33.41], [-1.6, -4.89, 33.41], [0.98, -3.39, 33.42], [-1.18, -8.65, 33.42], [0.71, -5.06, 33.41], [-0.92, -6.98, 33.41], [-0.61, -2.8, 33.38], [-3.07, -3.24, 33.39], [3.05, -6.2, 32.11], [-3.26, -5.85, 32.11], [1.01, -7.38, 31.2], [-1.21, -4.67, 31.2], [-2.92, -5.65, 30.01], [2.73, -6.4, 30.02], [0.16, -7.88, 29.8], [-0.35, -4.17, 29.81], [-3.64, -3.56, 29.77], [-0.02, -2.48, 29.76], [-1.47, -7.32, 29.76], [1.28, -4.72, 29.75], [-1.37, -4.76, 28.6], [1.18, -7.29, 28.6]], "largest_force_eV_per_A": 0.024}, "notes_on_the_results": {"warnings": ["Alone, the slab of RbDyO₂ has states deep in its gap, as a face that isn't fully reconstructed does. Its bare levels, the dipole and the work may therefore be far from a real surface's, and so may the line-up where the crystals hardly bond.", "In the slab of LuVO₄, the elements' potentials have shifted from the bulk's by amounts that differ by 0.25 eV, and their mean places its edges.", "In r²SCAN's narrower gaps the two crystals' bands overlap, so charge that passes between them may make the offsets too small."]}, "run_times": ["structure search with the learned potential PET-MAD and D3 (120 atoms): 255 s on 16 vCPUs (AMD EPYC).", "r²SCAN+rVV10 potentials and edges of a bulk crystal in our DFT code (4 atoms): 6 s on 16 vCPUs (AMD EPYC).", "HSE06 band edges of a bulk crystal in our DFT code, 2 runs (4 to 12 atoms): 16 to 53 s each on 16 vCPUs (AMD EPYC).", "r²SCAN+rVV10 potentials and edges of a bulk crystal in our DFT code (12 atoms): 6 s on 16 vCPUs (AMD EPYC).", "r²SCAN+rVV10 relaxation of a slab in our DFT code, 2 runs (72 to 120 atoms): 266 to 3,874 s each on 16 vCPUs (Intel Xeon).", "r²SCAN+rVV10 single point of a slab in our DFT code, 2 runs (72 to 120 atoms): 188 to 3,123 s each on 16 vCPUs (Intel Xeon).", "r²SCAN+rVV10 relaxation of a slab in our DFT code (48 atoms): 105 s on 16 vCPUs (Intel Xeon).", "r²SCAN+rVV10 single point of a slab in our DFT code (48 atoms): 28 s on 16 vCPUs (Intel Xeon)."]}